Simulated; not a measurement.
{"material": "P6₃/mmc CaIn₂P₂(0001) on I4₁/amd ScVO₄(100)", "family": "junctions of semiconductors and insulators", "design": {"substrate": "ScVO4", "film": "CaIn2P2", "fit": 1}, "method": "One abrupt interface between two stoichiometric slabs in vacuum, at 0 K, with the film strained to the substrate. Indices are on the axes of each space group's standard setting. Each crystal was relaxed beforehand in r²SCAN+rVV10 in VASP. The learned potential PET-MAD ranked its faces and endings, and with D3 chose the arrangement, and but for magnetic metals and some other magnets set the film's thinning and inner displacements and each slab's far face, which DFT holds as they are. r²SCAN+rVV10 in our DFT code (PAW, 480 eV, dipole correction) relaxed up to 6 Å on each side of the interface, and the same atoms of each slab alone, for up to three pairs of endings. The values are those of the pair with the highest work of separation less the cost of its two cuts, which is the potential's less what the bare slabs gain in DFT. Band edges are those of the unstrained bulk crystals in HSE06, plus any spin–orbit shift from r²SCAN in VASP, lined up by the atoms' potentials in each slab's middle, and followed to the interface along any field there.", "check_against_measurements": {"summary": "The valence offsets were compared with published measurements on 103 pairs, whatever face was measured, and the conduction offsets on 40, many of them derived from measured gaps. They were 0.91 and 0.93 eV off (root mean square). Half of the valence offsets were within 0.38 eV, but 19 missed by over 1 eV, and the worst by 3.9 eV. Sorted afterwards, those with a face that is said to be made neutral by a partly filled plane, or with a warning of a field, did no better than predicting no change, and those with a gap of over 6 eV were about 1.2 eV off. The work and the dipole are unchecked. About a fifth of the library was added after this comparison: most of its magnets, ordered alloys and semimetals, every crystal of over 24 atoms, and those with Pr, Nd or a noble gas.", "properties": {"valence offset": {"bar": "missed, with a mean error in a change of 0.92 eV, against a bar of 0.35 and 1.76 for predicting no change", "least_change_taken_as_resolved": "0.95 eV"}, "conduction offset": {"bar": "missed, with a mean error in a change of 0.70 eV, against a bar of 0.35 and 1.42 for predicting no change", "least_change_taken_as_resolved": "0.95 eV"}}}, "warnings": ["Nothing tests how far the two crystals would react in time, or whether this interface could be grown. Other faces, endings or oxygen contents can give very different values."], "caution": "Some of these results are doubtful; see the notes after them.", "substrate": {"formula": "ScVO4", "space_group": "I4_1/amd", "lattice_lengths_A": [6.775, 6.775, 6.118], "face": "(100)", "cells_in_the_ending": 1, "outer_planes_before_relaxing": "O₂, Sc₂V₂O₄ at 1.3 Å, O₂ at 2.6 Å", "on_the_relaxed_bare_face": "each element's outermost atom lies at a depth of 0.0 Å for O, 1.2 Å for V and 1.3 Å for Sc", "hse06_gap_eV": 4.14, "r2scan_rvv10_gap_without_spin_orbit_coupling_eV": 2.99, "spin_orbit_coupling_included": false, "bare_ionisation_energy_eV": 8.79, "bare_electron_affinity_eV": 4.65}, "film": {"formula": "CaIn2P2", "space_group": "P6_3/mmc", "lattice_lengths_A": [4.036, 4.036, 17.422], "face": "(0001)", "cells_in_the_ending": 1, "outer_planes_before_relaxing": "In, P at 1.2 Å, Ca at 3.0 Å", "on_the_relaxed_bare_face": "each element's outermost atom lies at a depth of 0.0 Å for In, 1.5 Å for P and 3.3 Å for Ca", "note": "The lattice lengths are the unstrained crystal's, and the bare levels the strained film's.", "hse06_gap_eV": 1.14, "r2scan_rvv10_gap_without_spin_orbit_coupling_eV": 0.86, "spin_orbit_coupling_included": true, "bare_ionisation_energy_eV": 4.56, "bare_electron_affinity_eV": 3.42}, "fit": "6 cells of CaIn₂P₂(0001) on 2 of ScVO₄(100), with [1-100] along [010], in 82.9 Å² and 234 atoms; the film is strained by +1.1% and −3.1% in the plane and +0.7% along its normal", "values": {"valence_offset_eV": 3.32, "conduction_offset_eV": 0.32, "work_of_separation_J_per_m2": 1.04, "shortest_distance_across_A": 2.12, "interface_dipole_eV": -0.91, "alignment": "staggered (type II), with the lower conduction edge in ScVO₄ and the higher valence edge in CaIn₂P₂"}, "standard_errors": {"valence_offset_eV": 0.2, "conduction_offset_eV": 0.2, "interface_dipole_eV": 0.2}, "definitions": {"valence_offset_eV": "The film's valence edge less the substrate's.", "conduction_offset_eV": "The film's conduction edge less the substrate's.", "work_of_separation_J_per_m2": "The energy to part the interface into two relaxed slabs, with the film still strained.", "shortest_distance_across_A": "The shortest distance between an atom of the substrate and one of the film.", "interface_dipole_eV": "How far joining raises the film's levels against the substrate's, from where a common vacuum level puts them.", "standard_errors": "Rough allowances for tied endings, a field in a slab, charge in r²SCAN's bands or a semimetal's gap on the k-mesh. They aren't statistical, and leave out the method's own error."}, "search": ["the learned potential PET-MAD, with D3's dispersion, relaxed 32 placings, and has a work of separation of 1.11 J/m² for this one", "ScVO₄ ends, before relaxing and in one cell of its face, in O₂, Sc₂V₂O₄ at 1.3 Å, O₂ at 2.6 Å", "CaIn₂P₂ ends, before relaxing and in one cell of its face, in In, P at 1.2 Å, Ca at 3.0 Å"], "other_endings": [], "bonding": "shortest distance across 2.12 Å (In–O, the film's atom first); contacts within 1.17 times their covalent radii and 0.7 Å of both atoms' shortest: In–O 4.8 per nm² at 2.12–2.13 Å, In–Sc 2.4 per nm² at 3.10 Å", "structure": {"cell_A": [[0.0, 6.775, 0.0], [-12.235, 0.0, 0.0], [0.0, 0.0, 60.48]], "symbols": "O O Sc Sc V V O O O O O O O O Sc Sc V V O O O O O O O O Sc Sc V V O O O O O O O O Sc Sc V V O O O O O O O O Sc Sc V V O O O O O O O O Sc Sc V V O O O O O O O O Sc Sc V V O O O O O O O O Sc Sc V V O O O O O O O O Sc Sc V V O O O O O O O O Sc Sc V V O O O O O O O O Sc Sc V V O O O O O O O O Sc Sc V V O O O O O O In P Ca P In In P Ca P In In P Ca P In In P Ca P In In P Ca P In In P Ca P In In P Ca P In In P Ca P In In P Ca P In In P Ca P In In P Ca P In In P Ca P In In P Ca P In In P Ca P In In P Ca P In In P Ca P In In P Ca P In In P Ca P In", "substrate_atoms": 144, "positions_from_the_learned_potential_A": [[-1.22, 3.38, 7.73], [-0.3, 6.77, 7.74], [-4.65, 6.77, 9.05], [-2.99, 3.38, 9.06], [-6.14, 3.39, 8.88], [-1.5, 6.77, 8.88], [-5.0, 2.09, 8.83], [-2.65, 1.29, 8.84], [-4.99, 4.68, 8.83], [-2.64, 5.48, 8.83], [-0.45, 6.77, 10.27], [-1.07, 3.39, 10.26], [-4.16, 6.77, 11.05], [-3.48, 3.39, 11.05], [-1.51, 3.39, 12.33], [-6.13, 6.77, 12.33], [-3.06, 6.77, 12.35], [-4.59, 3.39, 12.35], [-1.97, 5.47, 12.36], [-5.68, 4.69, 12.35], [-1.97, 1.31, 12.35], [-5.67, 2.08, 12.35], [-3.5, 3.39, 13.65], [-4.15, 0.0, 13.65], [-1.09, 3.39, 14.42], [-0.44, 0.0, 14.42], [-4.59, 0.0, 15.73], [-3.06, 3.39, 15.73], [-6.12, 3.39, 15.73], [-1.53, 0.0, 15.73], [-5.02, 2.08, 15.73], [-2.62, 1.31, 15.73], [-5.02, 4.7, 15.73], [-2.62, 5.47, 15.73], [-0.44, 0.0, 17.04], [-1.09, 3.39, 17.04], [-4.15, 0.0, 17.81], [-3.5, 3.39, 17.81], [-1.53, 3.39, 19.12], [-6.12, 0.0, 19.12], [-3.06, 0.0, 19.12], [-4.59, 3.39, 19.12], [-1.97, 5.47, 19.12], [-5.68, 4.7, 19.12], [-1.97, 1.31, 19.12], [-5.68, 2.08, 19.12], [-3.5, 3.39, 20.43], [-4.15, 0.0, 20.43], [-1.09, 3.39, 21.2], [-0.44, 0.0, 21.2], [-4.58, 6.77, 22.43], [-3.07, 3.39, 22.43], [-6.1, 3.39, 22.47], [-1.54, 0.0, 22.47], [-5.03, 2.08, 22.51], [-2.63, 1.3, 22.5], [-5.02, 4.69, 22.5], [-2.62, 5.47, 22.51], [-0.42, 0.01, 23.78], [-1.12, 3.38, 23.77], [-4.16, 6.77, 24.61], [-3.5, 3.39, 24.61], [-1.55, 3.39, 25.72], [-6.1, 0.0, 25.72], [-3.15, 0.0, 25.97], [-4.5, 3.39, 25.97], [-2.06, 5.48, 25.89], [-5.61, 4.69, 25.9], [-2.04, 1.3, 25.9], [-5.59, 2.09, 25.89], [-3.23, 3.39, 27.22], [-4.42, 0.01, 27.21], [-7.34, 3.38, 7.73], [-6.42, 6.77, 7.74], [-10.77, 6.77, 9.05], [-9.11, 3.38, 9.06], [-0.02, 3.39, 8.88], [-7.62, 6.77, 8.88], [-11.11, 2.09, 8.83], [-8.76, 1.29, 8.84], [-11.11, 4.68, 8.83], [-8.76, 5.48, 8.83], [-6.57, 6.77, 10.27], [-7.19, 3.39, 10.26], [-10.28, 6.77, 11.05], [-9.6, 3.39, 11.05], [-7.62, 3.39, 12.33], [-0.02, 6.77, 12.33], [-9.18, 6.77, 12.35], [-10.7, 3.39, 12.35], [-8.09, 5.47, 12.36], [-11.79, 4.69, 12.35], [-8.09, 1.31, 12.35], [-11.79, 2.08, 12.35], [-9.61, 3.39, 13.65], [-10.27, 0.0, 13.65], [-7.21, 3.39, 14.42], [-6.55, 0.0, 14.42], [-10.71, 0.0, 15.73], [-9.18, 3.39, 15.73], [0.0, 3.39, 15.73], [-7.65, 0.0, 15.73], [-11.14, 2.08, 15.73], [-8.74, 1.31, 15.73], [-11.14, 4.7, 15.73], [-8.74, 5.47, 15.73], [-6.55, 0.0, 17.04], [-7.21, 3.39, 17.04], [-10.27, 0.0, 17.81], [-9.61, 3.39, 17.81], [-7.65, 3.39, 19.12], [0.0, 0.0, 19.12], [-9.18, 0.0, 19.12], [-10.71, 3.39, 19.12], [-8.08, 5.47, 19.12], [-11.8, 4.7, 19.12], [-8.08, 1.31, 19.12], [-11.8, 2.08, 19.12], [-9.61, 3.39, 20.43], [-10.27, 0.0, 20.43], [-7.21, 3.39, 21.2], [-6.55, 0.0, 21.2], [-10.69, 0.0, 22.47], [-9.19, 3.39, 22.47], [-12.23, 3.39, 22.48], [-7.66, 0.0, 22.48], [-11.13, 2.09, 22.54], [-8.75, 1.31, 22.54], [-11.14, 4.69, 22.54], [-8.76, 5.48, 22.54], [-6.53, 6.76, 23.77], [-7.23, 3.4, 23.78], [-10.3, 0.01, 24.8], [-9.59, 3.4, 24.8], [-7.55, 3.41, 25.75], [-0.1, 0.02, 25.75], [-9.1, 0.03, 26.01], [-10.79, 3.41, 26.01], [-7.97, 5.49, 25.99], [-11.92, 4.71, 25.94], [-7.97, 1.32, 25.94], [-11.92, 2.11, 25.99], [-9.98, 3.46, 27.5], [-9.92, 0.08, 27.49], [-10.97, 5.78, 52.75], [-8.93, 0.1, 51.48], [-8.93, 4.6, 49.74], [-10.97, 5.7, 47.9], [-8.93, 0.03, 46.71], [-8.93, 0.04, 43.93], [-10.97, 5.71, 42.74], [-8.93, 4.59, 40.93], [-8.93, 0.08, 39.13], [-10.97, 5.75, 37.94], [-10.97, 5.74, 35.16], [-8.93, 0.07, 33.96], [-8.91, 4.57, 32.21], [-11.03, 5.7, 30.49], [-9.03, 0.03, 29.44], [-2.81, 5.78, 52.75], [-0.77, 0.1, 51.48], [-0.77, 4.6, 49.74], [-2.81, 5.7, 47.9], [-0.77, 0.03, 46.71], [-0.77, 0.04, 43.93], [-2.81, 5.71, 42.74], [-0.77, 4.59, 40.93], [-0.77, 0.08, 39.13], [-2.81, 5.75, 37.94], [-2.81, 5.74, 35.16], [-0.77, 0.07, 33.96], [-0.79, 4.56, 32.19], [-2.76, 5.71, 30.35], [-0.69, 6.72, 28.81], [-0.77, 2.4, 52.75], [-10.97, 3.49, 51.48], [-10.97, 1.21, 49.74], [-0.77, 2.31, 47.9], [-10.97, 3.42, 46.71], [-10.97, 3.42, 43.93], [-0.77, 2.32, 42.74], [-10.97, 1.2, 40.93], [-10.97, 3.47, 39.13], [-0.77, 2.36, 37.94], [-0.77, 2.36, 35.16], [-10.97, 3.46, 33.96], [-10.99, 1.18, 32.21], [-0.77, 2.27, 30.19], [-10.87, 3.42, 29.44], [-6.89, 5.78, 52.75], [-4.85, 0.1, 51.48], [-4.85, 4.6, 49.74], [-6.89, 5.7, 47.9], [-4.85, 0.03, 46.71], [-4.85, 0.04, 43.93], [-6.89, 5.71, 42.74], [-4.85, 4.59, 40.93], [-4.85, 0.08, 39.13], [-6.89, 5.75, 37.94], [-6.89, 5.74, 35.16], [-4.85, 0.07, 33.96], [-4.87, 4.57, 32.16], [-6.89, 5.65, 30.19], [-4.79, 0.03, 29.32], [-4.85, 2.4, 52.75], [-2.81, 3.49, 51.48], [-2.81, 1.21, 49.74], [-4.85, 2.31, 47.9], [-2.81, 3.42, 46.71], [-2.81, 3.42, 43.93], [-4.85, 2.32, 42.74], [-2.81, 1.2, 40.93], [-2.81, 3.47, 39.13], [-4.85, 2.36, 37.94], [-4.85, 2.36, 35.16], [-2.81, 3.46, 33.96], [-2.79, 1.18, 32.16], [-4.9, 2.33, 30.35], [-2.87, 3.42, 29.32], [-8.93, 2.4, 52.75], [-6.89, 3.49, 51.48], [-6.89, 1.21, 49.74], [-8.93, 2.31, 47.9], [-6.89, 3.42, 46.71], [-6.89, 3.42, 43.93], [-8.93, 2.32, 42.74], [-6.89, 1.2, 40.93], [-6.89, 3.47, 39.13], [-8.93, 2.36, 37.94], [-8.93, 2.36, 35.16], [-6.89, 3.46, 33.96], [-6.87, 1.18, 32.19], [-8.87, 2.31, 30.49], [-6.97, 3.33, 28.81]], "relaxed_positions_A": [[-1.22, 3.38, 7.73], [-0.3, 6.77, 7.74], [-4.65, 6.77, 9.05], [-2.99, 3.38, 9.06], [-6.14, 3.39, 8.88], [-1.5, 6.77, 8.88], [-5.0, 2.09, 8.83], [-2.65, 1.29, 8.84], [-4.99, 4.68, 8.83], [-2.64, 5.48, 8.83], [-0.45, 6.77, 10.27], [-1.07, 3.39, 10.26], [-4.16, 6.77, 11.05], [-3.48, 3.39, 11.05], [-1.51, 3.39, 12.33], [-6.13, 6.77, 12.33], [-3.06, 6.77, 12.35], [-4.59, 3.39, 12.35], [-1.97, 5.47, 12.36], [-5.68, 4.69, 12.35], [-1.97, 1.31, 12.35], [-5.67, 2.08, 12.35], [-3.5, 3.39, 13.65], [-4.15, 0.0, 13.65], [-1.09, 3.39, 14.42], [-0.44, 0.0, 14.42], [-4.59, 0.0, 15.73], [-3.06, 3.39, 15.73], [-6.12, 3.39, 15.73], [-1.53, 0.0, 15.73], [-5.02, 2.08, 15.73], [-2.62, 1.31, 15.73], [-5.02, 4.7, 15.73], [-2.62, 5.47, 15.73], [-0.44, 0.0, 17.04], [-1.09, 3.39, 17.04], [-4.15, 0.0, 17.81], [-3.5, 3.39, 17.81], [-1.53, 3.39, 19.12], [-6.12, 0.0, 19.12], [-3.06, 0.0, 19.12], [-4.59, 3.39, 19.12], [-1.97, 5.47, 19.12], [-5.68, 4.7, 19.12], [-1.97, 1.31, 19.12], [-5.68, 2.08, 19.12], [-3.5, 3.39, 20.43], [-4.15, 0.0, 20.43], [-1.09, 3.39, 21.2], [-0.44, 0.0, 21.2], [-4.58, 6.77, 22.49], [-3.07, 3.39, 22.49], [-6.11, 3.39, 22.48], [-1.54, 0.0, 22.47], [-5.02, 2.08, 22.51], [-2.64, 1.31, 22.5], [-5.01, 4.69, 22.5], [-2.63, 5.47, 22.51], [-0.41, 0.01, 23.78], [-1.12, 3.38, 23.77], [-4.17, 6.78, 24.61], [-3.48, 3.39, 24.61], [-1.55, 3.39, 25.73], [-6.1, 0.0, 25.73], [-3.14, 0.0, 25.98], [-4.51, 3.39, 25.97], [-2.03, 5.48, 25.89], [-5.64, 4.68, 25.91], [-2.01, 1.29, 25.91], [-5.62, 2.1, 25.89], [-3.22, 3.39, 27.22], [-4.43, 0.01, 27.22], [-7.34, 3.38, 7.73], [-6.42, 6.77, 7.74], [-10.77, 6.77, 9.05], [-9.11, 3.38, 9.06], [-0.02, 3.39, 8.88], [-7.62, 6.77, 8.88], [-11.11, 2.09, 8.83], [-8.76, 1.29, 8.84], [-11.11, 4.68, 8.83], [-8.76, 5.48, 8.83], [-6.57, 6.77, 10.27], [-7.19, 3.39, 10.26], [-10.28, 6.77, 11.05], [-9.6, 3.39, 11.05], [-7.62, 3.39, 12.33], [-0.02, 6.77, 12.33], [-9.18, 6.77, 12.35], [-10.7, 3.39, 12.35], [-8.09, 5.47, 12.36], [-11.79, 4.69, 12.35], [-8.09, 1.31, 12.35], [-11.79, 2.08, 12.35], [-9.61, 3.39, 13.65], [-10.27, 0.0, 13.65], [-7.21, 3.39, 14.42], [-6.55, 0.0, 14.42], [-10.71, 0.0, 15.73], [-9.18, 3.39, 15.73], [0.0, 3.39, 15.73], [-7.65, 0.0, 15.73], [-11.14, 2.08, 15.73], [-8.74, 1.31, 15.73], [-11.14, 4.7, 15.73], [-8.74, 5.47, 15.73], [-6.55, 0.0, 17.04], [-7.21, 3.39, 17.04], [-10.27, 0.0, 17.81], [-9.61, 3.39, 17.81], [-7.65, 3.39, 19.12], [0.0, 0.0, 19.12], [-9.18, 0.0, 19.12], [-10.71, 3.39, 19.12], [-8.08, 5.47, 19.12], [-11.8, 4.7, 19.12], [-8.08, 1.31, 19.12], [-11.8, 2.08, 19.12], [-9.61, 3.39, 20.43], [-10.27, 0.0, 20.43], [-7.21, 3.39, 21.2], [-6.55, 0.0, 21.2], [-10.68, 0.0, 22.54], [-9.2, 3.39, 22.54], [-12.23, 3.39, 22.48], [-7.66, 0.0, 22.48], [-11.12, 2.09, 22.55], [-8.76, 1.31, 22.55], [-11.13, 4.69, 22.55], [-8.77, 5.47, 22.55], [-6.53, 6.76, 23.77], [-7.24, 3.4, 23.78], [-10.31, 0.01, 24.78], [-9.58, 3.4, 24.78], [-7.53, 3.4, 25.76], [-0.12, 0.02, 25.76], [-9.11, 0.03, 26.02], [-10.78, 3.41, 26.02], [-7.99, 5.49, 26.02], [-11.92, 4.7, 25.96], [-7.97, 1.32, 25.96], [-11.9, 2.1, 26.02], [-9.93, 3.48, 27.49], [-9.96, 0.09, 27.49], [-10.97, 5.77, 52.74], [-8.93, 0.09, 51.47], [-8.92, 4.59, 49.73], [-10.97, 5.69, 47.89], [-8.93, 0.02, 46.7], [-8.93, 0.03, 43.92], [-10.96, 5.7, 42.73], [-8.93, 4.58, 40.92], [-8.93, 0.07, 39.12], [-10.96, 5.74, 37.93], [-10.97, 5.74, 35.15], [-8.93, 0.06, 33.95], [-8.9, 4.57, 32.2], [-11.02, 5.68, 30.49], [-9.04, 0.03, 29.41], [-2.81, 5.77, 52.74], [-0.77, 0.09, 51.47], [-0.77, 4.59, 49.73], [-2.81, 5.69, 47.89], [-0.77, 0.02, 46.7], [-0.77, 0.03, 43.92], [-2.81, 5.7, 42.73], [-0.77, 4.58, 40.92], [-0.77, 0.07, 39.12], [-2.81, 5.74, 37.93], [-2.81, 5.74, 35.15], [-0.77, 0.06, 33.95], [-0.79, 4.56, 32.19], [-2.76, 5.71, 30.34], [-0.68, 6.71, 28.81], [-0.77, 2.39, 52.74], [-10.96, 3.48, 51.47], [-10.96, 1.2, 49.73], [-0.77, 2.31, 47.89], [-10.97, 3.41, 46.7], [-10.96, 3.41, 43.92], [-0.77, 2.31, 42.73], [-10.96, 1.19, 40.92], [-10.96, 3.46, 39.12], [-0.77, 2.35, 37.93], [-0.77, 2.35, 35.15], [-10.97, 3.45, 33.95], [-10.99, 1.18, 32.2], [-0.76, 2.27, 30.16], [-10.85, 3.42, 29.42], [-6.89, 5.77, 52.74], [-4.85, 0.09, 51.47], [-4.85, 4.59, 49.73], [-6.89, 5.69, 47.89], [-4.85, 0.02, 46.7], [-4.85, 0.03, 43.92], [-6.89, 5.7, 42.73], [-4.85, 4.58, 40.92], [-4.85, 0.07, 39.12], [-6.89, 5.74, 37.93], [-6.89, 5.74, 35.15], [-4.85, 0.06, 33.95], [-4.87, 4.56, 32.15], [-6.9, 5.66, 30.16], [-4.79, 0.03, 29.31], [-4.85, 2.39, 52.74], [-2.81, 3.48, 51.47], [-2.81, 1.2, 49.73], [-4.85, 2.31, 47.89], [-2.81, 3.41, 46.7], [-2.81, 3.41, 43.92], [-4.85, 2.31, 42.73], [-2.81, 1.19, 40.92], [-2.81, 3.46, 39.12], [-4.85, 2.35, 37.93], [-4.85, 2.35, 35.15], [-2.81, 3.45, 33.95], [-2.79, 1.18, 32.15], [-4.9, 2.32, 30.34], [-2.87, 3.41, 29.31], [-8.93, 2.39, 52.74], [-6.89, 3.48, 51.47], [-6.89, 1.2, 49.73], [-8.93, 2.31, 47.89], [-6.89, 3.41, 46.7], [-6.89, 3.41, 43.92], [-8.93, 2.31, 42.73], [-6.89, 1.19, 40.92], [-6.89, 3.46, 39.12], [-8.93, 2.35, 37.93], [-8.93, 2.35, 35.15], [-6.89, 3.45, 33.95], [-6.87, 1.17, 32.19], [-8.87, 2.29, 30.49], [-6.97, 3.32, 28.81]], "largest_force_eV_per_A": 0.019}, "notes_on_the_results": {"warnings": ["The slab of ScVO₄ carries a field, by which its levels are put 0.14 eV lower at the interface than in its middle. The values are less sure for that.", "The slab of CaIn₂P₂ carries a field, by which its levels are put 0.52 eV lower at the interface than in its middle. The values are less sure for that.", "Alone, the slab of CaIn₂P₂ has states deep in its gap, as a face that isn't fully reconstructed does. Its bare levels, the dipole and the work may therefore be far from a real surface's, and so may the line-up where the crystals hardly bond.", "In r²SCAN's narrower gaps the two crystals' bands overlap, so charge that passes between them may make the offsets too small."]}, "run_times": ["structure search with the learned potential PET-MAD and D3 (234 atoms): 501 s on 16 vCPUs (AMD EPYC).", "r²SCAN+rVV10 potentials and edges of a bulk crystal in our DFT code, 2 runs (10 to 12 atoms): 7 to 14 s each on 16 vCPUs (AMD EPYC, Intel Xeon).", "HSE06 band edges of a bulk crystal in our DFT code, 2 runs (10 to 12 atoms): 10 to 13 s each on 16 vCPUs (AMD EPYC, Intel Xeon).", "r²SCAN+rVV10 relaxation of a slab in our DFT code, 3 runs (90 to 234 atoms): 220 to 2,140 s each on 16 vCPUs (Intel Xeon).", "r²SCAN+rVV10 single point of a slab in our DFT code, 3 runs (90 to 234 atoms): 69 to 822 s each on 16 vCPUs (AMD EPYC, Intel Xeon)."]}